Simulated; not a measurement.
{"property": "local vibrational modes of a defect", "host": "β-Si₃N₄", "formula": "Si3N4", "defect": "C on a site of N paired with C on a site of Si", "symbol": "C_N–C_Si", "charge": "-1", "space_group_of_the_host": "P6_3/m", "series": ["Local modes of C on a site of N paired with another defect, in β-Si₃N₄", "Local modes of C_N–C_Si in β-Si₃N₄, by charge", "Local modes of C_N–C_Si(-1) across hosts"], "method": "Every value is calculated by DFT, and not measured, in the plane-wave PAW program VASP 6.6.1, and is in the meta-GGA r²SCAN unless it's under another method's name. The cell has 84 sites, on the lattice of r²SCAN in our DFT code, with one mean-value k-point, a cutoff of 500 eV and the PAW files C_GW_new, N_GW_new and Si. Its charge has a uniform background, and its forces no correction for that. Each run began with a rough one in PBEsol, from neutral atoms, whose mismatch in charge can set off a BRMIX warning there. The form and spin that it starts from were the lowest at this charge in HSE06, in a search of many sites, shapes and spins in our DFT code, on an earlier build, in which this charge is stable for some Fermi levels. That leaves out states whose carrier spreads into the host's bands. Such a search misses a lower form in about 4% of cases. r²SCAN relaxed that start, and moved each light atom (C#2 and C#1) by ±0.02 Å along three axes. The other force constants began as the perfect supercell's in r²SCAN, with guessed springs for new bonds. Those that a local mode needs were then calculated, by further moves along it, until at least 95% of it lay along calculated moves. That analysis is by our own code. To compare methods, the screened hybrid HSE06 and the GGAs PBEsol and RPBE were each set to relax the defect in that cell, and to move it there along the highest of those modes, up to three (only the highest of a degenerate set), allowing for a small change in their shape. All keep that one lattice. Each method's own would change its values. There is no dispersion term, spin–orbit coupling, temperature or zero-point expansion of the lattice.", "lab_check": "For modes of heavier atoms, r²SCAN passed a check against 45 measured lines in semiconductors, with none in an oxide. It found no mode for one. Its harmonic values of the rest were 2.0% off on average and 9% at worst, and its changes between defects in one host were 8% off, with the right sign in 269 of the 270 that were over 3%. HSE06 was about 2% off, and PBEsol and RPBE 3 to 4% too low. Over both H and heavier atoms, 45 isotope shifts were 4.6% off. Most of the measured lines were read in abstracts, reviews and tables, and no mode in a gap of the host's bands was among them.", "known_error": "In 95 defects in oxides, nitrides and other crystals with wide gaps, a cell of about twice this size changed local modes by 0.5% on average and 2.6% at most, but for one that relaxed otherwise. A 2×2×2 k-mesh changed those of about 120 defects by 0.2% on average and 3% at most. Harder PAW files at 950 eV changed 115 defects' modes by 0.5% on average and 7% at most. Moving every atom changed three defects' by at most 0.2%. A mode near a band's edge can count as local in one cell and not in another, and one can be missed if it's weakly localised, above all in a gap, or if it lies mostly on a displaced neighbour. Under 1,000 cm⁻¹ HSE06's values, which come from its forces, are now and then rough. ", "definitions": "A local mode here lies outside the perfect crystal's phonon bands (over 1% above their top, or in a gap and 2.5% clear of them), and has at least 30% of its kinetic energy on the light atoms and their neighbours. The defect's other atoms may have modes of their own, which are given apart, and only where they were calculated and lie over 2% above the bands. The point group is that of the atoms within about 3 Å of the defect, to 0.05 Å. Modes that it makes degenerate are given as one, at their mean, since the cell's shape and its k-points can split them, and can lower the point group too. Wavenumbers are harmonic unless they're called anharmonic, and are for each element's commonest isotope. Whether a mode shows in infrared absorption or Raman scattering isn't calculated. A light atom's force constants and own wavenumbers are with every other atom held, along its three principal axes, and aren't lines of a spectrum. Its quartiles are those of the wavenumbers among which its kinetic energy along that axis is shared once all atoms move. Inside the host's bands these are rough, since they rest mostly on the perfect crystal's force constants, and are no sharp lines. A small v is a vacancy.", "notes": ["The partly guessed force constants suggest a further mode above the host's bands, on the defect's other atoms. It wasn't calculated, and may be false."], "structure_in_r²SCAN": {"shape": "One C lies 0.65 Å from a 4-fold site of Si, with 1 C at 1.37 Å and 2 N at 1.46 Å. One C lies on a 3-fold site of N, with 1 C at 1.37 Å and 2 Si at 1.82 Å. Those two atoms are 1.37 Å apart.", "point_group": "Cs", "atoms_Å": {"C#1": "0.000 0.000 0.000", "C#2": "-1.361 0.167 0.000", "N#3": "0.741 -0.028 -1.260", "N#4": "0.743 -0.029 1.260", "Si#5": "-2.374 0.526 -1.464", "Si#6": "-2.370 0.522 1.470"}, "largest_force_left_eV/Å": 0.007}, "electrons_in_r²SCAN": {"net_spin_μB": 0, "least_gap_within_one_spin_at_the_k_point_eV": 3.3, "energies_of_other_net_spins_above_it_unrelaxed_eV": {"2 μB": 2.96}}, "top_of_the_host's_phonon_bands_in_r²SCAN": "1121 cm⁻¹, from the force constants of a perfect cell of 168 sites. Those lack the long-range field of the longest longitudinal optical waves, which may lie higher, or in a gap. Without that field a gap among the optical bands can also close, and a mode in it then isn't listed.", "local_modes": [{"r²SCAN_wavenumber_cm⁻¹": 1481, "degeneracy": 1, "lies": "32% above the host's phonon bands", "motion": "It's shared by C#1 and C#2.", "shares_of_its_kinetic_energy": {"C#1": 0.49, "C#2": 0.47}, "moves_for_a_longest_of_1": {"C#1": "1.00 -0.05 0.00", "C#2": "-0.96 0.17 0.00", "N#3": "-0.08 -0.02 -0.03", "N#4": "-0.08 -0.02 0.03"}, "changes_of_bonds_with_those_moves": {"C#1–C#2": 1.97, "C#2–Si#5": -0.58, "C#2–Si#6": -0.58, "C#1–N#3": -0.52, "C#1–N#4": -0.52}, "direction_of_C#1's_move": "90° from the c axis", "isotopes_in_r²SCAN": [{"change": "¹³C in place of ¹²C at C#2 and C#1", "wavenumber_cm⁻¹": 1425, "shift_cm⁻¹": -56.3}], "by_method_cm⁻¹": {"r²SCAN": 1481, "HSE06": 1512, "PBEsol": 1466, "RPBE": 1472}, "methods'_range_as_%_of_their_mean": 3.1}], "light_atoms_in_r²SCAN": [{"atom": "C#2", "neighbours_Å": {"C#1": 1.371, "Si#5": 1.816, "Si#6": 1.818}, "principal_axes": [{"axis": "-0.98 0.20 0.00", "force_constant_eV/Å²": 60.3, "own_wavenumber_cm⁻¹": 1169, "quartiles_cm⁻¹": [750, 1070, 1480]}, {"axis": "0.00 0.00 1.00", "force_constant_eV/Å²": 35.6, "own_wavenumber_cm⁻¹": 898, "quartiles_cm⁻¹": [880, 910, 1040]}, {"axis": "0.20 0.98 0.00", "force_constant_eV/Å²": 10.1, "own_wavenumber_cm⁻¹": 479, "quartiles_cm⁻¹": [360, 430, 600]}]}, {"atom": "C#1", "neighbours_Å": {"C#2": 1.371, "N#3": 1.462, "N#4": 1.463}, "principal_axes": [{"axis": "-1.00 0.05 0.00", "force_constant_eV/Å²": 60.3, "own_wavenumber_cm⁻¹": 1169, "quartiles_cm⁻¹": [750, 1090, 1480]}, {"axis": "0.00 0.00 1.00", "force_constant_eV/Å²": 33.1, "own_wavenumber_cm⁻¹": 866, "quartiles_cm⁻¹": [640, 900, 1050]}, {"axis": "0.05 1.00 0.00", "force_constant_eV/Å²": 13.9, "own_wavenumber_cm⁻¹": 562, "quartiles_cm⁻¹": [390, 600, 630]}]}], "bonds_by_method_Å": {"C#1–C#2": {"r²SCAN": 1.371, "HSE06": 1.368, "PBEsol": 1.378, "RPBE": 1.377}}, "host_crystal": {"primitive_cell_Å": ["0.0000 0.0000 -2.9061", "3.8027 -6.5865 0.0000", "-7.6055 0.0000 0.0000"], "supercell_matrices": {"84 sites": [[2, 1, 0], [2, -1, -1], [-2, 0, -1]]}}, "run_times": ["r²SCAN relaxation, force constants and local modes, in VASP, in the small cell (84 atoms): 2,719 s on 16 vCPUs (AMD EPYC).", "HSE06 relaxation and displacements, in VASP, in the small cell (84 atoms): 892 s on 16 vCPUs (AMD EPYC).", "PBEsol relaxation and displacements, in VASP, in the small cell (84 atoms): 185 s on 16 vCPUs (AMD EPYC).", "RPBE relaxation and displacements, in VASP, in the small cell (84 atoms): 211 s on 16 vCPUs (AMD EPYC).", "r²SCAN single point at another spin, in VASP, in the small cell (84 atoms): 98 s on 16 vCPUs (AMD EPYC)."]}